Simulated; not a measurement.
{"series": "Adsorption of H on bare HfO₂", "what_changes": "its form and face", "about": "These values are gathered from the members' own records, and the series may have further members that aren't given here. A pair of members is compared in the methods that have both. The methods disagree on it if two put it in opposite orders, each by more than any stated margin, and it's otherwise too close to tell if one is within that margin. Signs are counted likewise. A percentage is null where the mean size is within the margin. Agreement between methods doesn't show that they're right.", "quantities": [{"quantity": "adsorption energy, in eV", "methods_and_checks": ["Plane-wave PAW DFT, with one adsorbate in a periodic slab's cell. A learned potential proposed the poses, r²SCAN+rVV10 relaxed the best, and the other functionals took its lowest structure, which they relaxed again on metals and left as it was elsewhere, so another form may be lower in them. Each value is for the lowest structure found in which the adsorbate stays whole, counted from the clean slab and the free adsorbate, and is negative for binding. A member that reacted in every start, or in effect in its lowest structure, is missing. Reactions weren't searched for and no barrier was calculated, so a member with no remark on a lower product may be only metastable too. Members can also differ in their cell, as each one's coverage shows, and unlike surfaces in their slab's thickness and in how fully they're ended."], "members": [{"member": "bare monoclinic HfO₂(-111)", "note": "0.8 per nm²; H bonded to the surface's O at 0.96 Å; its class is unchecked against measurements", "r²SCAN+rVV10": -1.28, "rev-vdW-DF2": -1.32, "RPBE-D3": -1.15, "HSE06-D3": -1.22, "ωB97M-V": -1.13}, {"member": "bare monoclinic HfO₂(001)", "note": "0.9 per nm²; H bonded to the surface's O at 0.97 Å; counted from a metastable form of the clean slab; its class is unchecked against measurements", "r²SCAN+rVV10": -1.6, "rev-vdW-DF2": -1.57, "RPBE-D3": -1.42, "HSE06-D3": -1.6, "ωB97M-V": -1.41}, {"member": "bare amorphous HfO₂", "note": "0.8 per nm²; H bonded to the surface's O at 0.96 Å; its class is unchecked against measurements", "r²SCAN+rVV10": -1.89, "rev-vdW-DF2": -1.82, "RPBE-D3": -1.5, "HSE06-D3": -1.89, "ωB97M-V": -1.87}], "agreement": {"margin": 0.05, "all methods": {"on_each_member's_sign": {"agree": 3, "disagree": 0}, "on_each_pair's_order": {"agree": 3, "disagree": 0}}, "rev-vdW-DF2 against r²SCAN+rVV10": {"on_each_member's_sign": {"agree": 3, "disagree": 0}, "on_each_pair's_order": {"agree": 3, "disagree": 0}, "mean_difference": 0.02, "mean_absolute_difference_as_percent_of_the_mean_size": 2.9, "mean_absolute_difference_in_changes_between_members_as_percent_of_their_mean_size": 18.0}, "RPBE-D3 against r²SCAN+rVV10": {"on_each_member's_sign": {"agree": 3, "disagree": 0}, "on_each_pair's_order": {"agree": 3, "disagree": 0}, "mean_difference": 0.233, "mean_absolute_difference_as_percent_of_the_mean_size": 14.7, "mean_absolute_difference_in_changes_between_members_as_percent_of_their_mean_size": 42.6}, "HSE06-D3 against r²SCAN+rVV10": {"on_each_member's_sign": {"agree": 3, "disagree": 0}, "on_each_pair's_order": {"agree": 3, "disagree": 0}, "mean_difference": 0.02, "mean_absolute_difference_as_percent_of_the_mean_size": 1.3, "mean_absolute_difference_in_changes_between_members_as_percent_of_their_mean_size": 9.8}, "ωB97M-V against r²SCAN+rVV10": {"on_each_member's_sign": {"agree": 3, "disagree": 0}, "on_each_pair's_order": {"agree": 3, "disagree": 0}, "mean_difference": 0.12, "mean_absolute_difference_as_percent_of_the_mean_size": 7.5, "mean_absolute_difference_in_changes_between_members_as_percent_of_their_mean_size": 27.9}}}]}